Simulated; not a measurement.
{"series": "Local modes of an interstitial atom in 4H-SiC", "what_changes": "the atom, with its charge", "about": "These values are gathered from the members' own records, and the series may have further members that aren't given here. A pair of members is compared in the methods that have both. The methods disagree on it if two put it in opposite orders, each by more than any stated margin, and it's otherwise too close to tell if one is within that margin. Signs are counted likewise. A percentage is null where the mean size is within the margin. Agreement between methods doesn't show that they're right.", "quantities": [{"quantity": "the harmonic wavenumber of the highest local vibrational mode of the defect's light atoms and their neighbours, in cm⁻¹", "methods_and_checks": [{"for": ["H_i(+1)", "H_i(-1)"], "about": "Plane-wave PAW DFT in VASP, by finite displacements, in cells of 64 to 224 sites. Each method relaxes the defect itself, on one fixed lattice. A mode counts as local only outside the host's phonon bands, so a defect with none may still vibrate faster than one whose mode lies in a gap between them. Another method's value is for the mode that is highest in r²SCAN, though it may not be that method's own highest. It's r²SCAN's value times their ratio, which may be from a smaller cell or fewer k-points. A small v is a vacancy. For modes of H, r²SCAN passed a check against 43 measured lines, mostly stretches, in Si, Ge, III–V and II–VI compounds and oxides. Taking the anharmonic fundamental where one is given, it was 3.3% off on average and 12% at worst, and its changes between defects in one host were 15% off, with the right sign in all 61 that were over 3%. Ten of those stretches have only a harmonic value, which was 5% too high on average. With the same anharmonic shifts, HSE06 was about 4% off (mostly too high), PBEsol 6% (mostly too low) and RPBE 3%."}, {"for": ["B_i(+1)", "B_i(+2)", "B_i(+3)", "C_i(+2)", "C_i(-1)", "C_i(-2)", "C_i(0)", "N_i(+1)", "N_i(-1)", "N_i(0)", "O_i(-2)", "O_i(0)", "F_i(+1)", "F_i(-1)", "Si_i(+2)", "Si_i(+4)", "Si_i(-2)", "Si_i(0)"], "about": "Plane-wave PAW DFT in VASP, by finite displacements, in cells of 64 to 224 sites. Each method relaxes the defect itself, on one fixed lattice. A mode counts as local only outside the host's phonon bands, so a defect with none may still vibrate faster than one whose mode lies in a gap between them. Another method's value is for the mode that is highest in r²SCAN, though it may not be that method's own highest. It's r²SCAN's value times their ratio, which may be from a smaller cell or fewer k-points. A small v is a vacancy. For modes of heavier atoms, r²SCAN passed a check against 45 measured lines in semiconductors, with none in an oxide. It found no mode for one. Its harmonic values of the rest were 2.0% off on average and 9% at worst, and its changes between defects in one host were 8% off, with the right sign in 269 of the 270 that were over 3%. HSE06 was about 2% off, and PBEsol and RPBE 3 to 4% too low."}], "members": [{"member": "H_i(+1)", "note": "In r²SCAN it lies 190% above the host's phonon bands. The light atom with the largest share is H (92%), which is nearest to C at 1.11 Å.", "r²SCAN": 2770.0, "HSE06": 2777.0, "PBEsol": 2597.0, "RPBE": 2668.0}, {"member": "H_i(-1)", "note": "In r²SCAN it lies 56% above the host's phonon bands. The light atom with the largest share is H (94%), which is nearest to Si at 1.79 Å and Si at 1.81 Å.", "r²SCAN": 1494.0, "HSE06": 1500.0, "PBEsol": 1451.0, "RPBE": 1465.0}, {"member": "B_i(+1)", "note": "In r²SCAN it lies in the gap between the host's phonon bands, from 627 to 740 cm⁻¹. It's mostly a motion of the atoms about the light ones.", "r²SCAN": 697.0, "HSE06": 707.0, "PBEsol": 695.0, "RPBE": 695.0}, {"member": "B_i(+2)", "note": "In r²SCAN no such mode was found."}, {"member": "B_i(+3)", "note": "In r²SCAN it lies in the gap between the host's phonon bands, from 627 to 740 cm⁻¹. The light atom with the largest share is B (19%), which is nearest to C at 1.74 Å and C at 1.74 Å.", "r²SCAN": 658.0, "HSE06": 666.0, "PBEsol": 652.0, "RPBE": 655.0}, {"member": "C_i(+2)", "note": "In r²SCAN it lies 82% above the host's phonon bands. The light atom with the largest share is C (50%), which is nearest to C at 1.27 Å and Si at 1.87 Å.", "r²SCAN": 1744.0, "HSE06": 1795.0, "PBEsol": 1701.0, "RPBE": 1698.0}, {"member": "C_i(-1)", "note": "In r²SCAN it lies 37% above the host's phonon bands. The light atom with the largest share is C (43%), which is nearest to C at 1.43 Å and Si at 1.77 Å.", "r²SCAN": 1312.0, "HSE06": 1336.0, "RPBE": 1302.0}, {"member": "C_i(-2)", "note": "In r²SCAN it lies 41% above the host's phonon bands. The light atom with the largest share is C (65%), which is nearest to C at 1.47 Å and Si at 1.70 Å.", "r²SCAN": 1348.0, "HSE06": 1370.0, "PBEsol": 1328.0, "RPBE": 1326.0}, {"member": "C_i(0)", "note": "In r²SCAN it lies 54% above the host's phonon bands. The light atom with the largest share is C (48%), which is nearest to C at 1.36 Å and Si at 1.77 Å. Its spin is undecided.", "r²SCAN": 1471.0, "HSE06": 1494.0, "PBEsol": 1467.0, "RPBE": 1456.0}, {"member": "N_i(+1)", "note": "In r²SCAN it lies 48% above the host's phonon bands. The light atom with the largest share is N (48%), which is nearest to C at 1.32 Å and Si at 1.74 Å.", "r²SCAN": 1418.0, "HSE06": 1472.0, "PBEsol": 1404.0, "RPBE": 1392.0}, {"member": "N_i(-1)", "note": "In r²SCAN it lies 37% above the host's phonon bands. The light atom with the largest share is N (65%), which is nearest to C at 1.44 Å and Si at 1.64 Å.", "r²SCAN": 1310.0, "PBEsol": 1309.0, "RPBE": 1288.0}, {"member": "N_i(0)", "note": "In r²SCAN it lies 39% above the host's phonon bands. The light atom with the largest share is N (47%), which is nearest to C at 1.38 Å and Si at 1.68 Å.", "r²SCAN": 1331.0, "HSE06": 1366.0, "PBEsol": 1325.0, "RPBE": 1312.0}, {"member": "O_i(-2)", "note": "In r²SCAN no such mode was found. The defect's other atoms may have a mode that lies higher, and above the bands."}, {"member": "O_i(0)", "note": "In r²SCAN it lies 32% above the host's phonon bands. The light atom with the largest share is O (61%), which is nearest to C at 1.41 Å and Si at 1.59 Å.", "r²SCAN": 1264.0, "HSE06": 1309.0, "PBEsol": 1244.0, "RPBE": 1233.0}, {"member": "F_i(+1)", "note": "In r²SCAN no such mode was found."}, {"member": "F_i(-1)", "note": "In r²SCAN it lies 2% above the host's phonon bands, but so near them that the longest longitudinal optical waves, which the cell lacks, may reach it. It's mostly a motion of the atoms about the light ones.", "r²SCAN": 976.0, "HSE06": 983.0, "PBEsol": 956.0, "RPBE": 964.0}, {"member": "Si_i(+2)", "note": "In r²SCAN no such mode was found."}, {"member": "Si_i(+4)", "note": "In r²SCAN no such mode was found."}, {"member": "Si_i(-2)", "note": "In r²SCAN it lies 2% above the host's phonon bands, but so near them that the longest longitudinal optical waves, which the cell lacks, may reach it. It's mostly a motion of the atoms about the light ones. The defect's other atoms may have a mode that lies higher, and above the bands.", "r²SCAN": 976.0, "HSE06": 983.0, "PBEsol": 949.0, "RPBE": 958.0}, {"member": "Si_i(0)", "note": "In r²SCAN it lies 8% above the host's phonon bands. The light atom with the largest share is Si (14%), which is nearest to C at 1.77 Å and C at 2.03 Å.", "r²SCAN": 1031.0, "HSE06": 1038.0, "PBEsol": 1008.0, "RPBE": 1019.0}], "agreement": {"margin": 10.0, "all methods": {"on_each_member's_sign": {"agree": 15, "disagree": 0}, "on_each_pair's_order": {"agree": 100, "disagree": 1, "too_close_to_tell": 4}}, "RPBE against r²SCAN": {"on_each_member's_sign": {"agree": 15, "disagree": 0}, "on_each_pair's_order": {"agree": 101, "disagree": 0, "too_close_to_tell": 4}, "mean_difference": -24.6, "mean_absolute_difference_as_percent_of_the_mean_size": 1.9, "mean_absolute_difference_in_changes_between_members_as_percent_of_their_mean_size": 4.4}, "HSE06 against r²SCAN": {"on_each_member's_sign": {"agree": 14, "disagree": 0}, "on_each_pair's_order": {"agree": 88, "disagree": 0, "too_close_to_tell": 3}, "mean_difference": 21.9, "mean_absolute_difference_as_percent_of_the_mean_size": 1.7, "mean_absolute_difference_in_changes_between_members_as_percent_of_their_mean_size": 3.6}, "PBEsol against r²SCAN": {"on_each_member's_sign": {"agree": 14, "disagree": 0}, "on_each_pair's_order": {"agree": 88, "disagree": 1, "too_close_to_tell": 2}, "mean_difference": -28.7, "mean_absolute_difference_as_percent_of_the_mean_size": 2.2, "mean_absolute_difference_in_changes_between_members_as_percent_of_their_mean_size": 6.7}}}]}